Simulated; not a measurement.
{"formula": "BaZnSi3O8", "space_group": "P-1", "property": "effective masses", "method": {"name": "r²SCAN without spin–orbit coupling or phonons, as the bare bands' conductivity masses, averaged over each edge's carriers at 300 K", "program": "The DFT code and BoltzTraP2 26.3.1", "known_error": "We have no test on bands as narrow as its holes', whose masses depend strongly on the functional, and whose real carriers often hop as small polarons, while in our tests the electrons' masses of 12 semiconductors were 8% off HSE06's."}, "notes": ["A carrier's mass is the harmonic mean over directions.", "The distance to the next band is the least at one k-point, among the states within 0.1 eV of the edge.", "A density-of-states mass gives the effective density of states at 300 K, and can lie under the conductivity mass where a band isn't parabolic.", "Values are capped at 50 mₑ. A heavier mass is only rough, and the interpolation's noise can make it far too light.", "Coordinates of k are in the reciprocal axes of the conventional cell.", "The remaining notes are on the crystal's structure and ground state.", "The gap in r²SCAN is typically 20 to 30% too narrow, by our tests."], "structure": {"cell": {"a": 7.306, "b": 7.583, "c": 8.189, "alpha": 113.33, "beta": 103.96, "gamma": 102.53}, "sites": [["Ba", "2i", 0.1301, 0.2878, 0.2592], ["Zn", "2i", 0.2136, 0.8201, 0.2044], ["Si", "2i", 0.2491, 0.1846, 0.8364], ["Si", "2i", 0.3314, 0.5842, 0.8291], ["Si", "2i", 0.366, 0.8063, 0.5907], ["O", "2i", 0.0424, 0.1288, 0.8703], ["O", "2i", 0.1993, 0.6743, 0.9442], ["O", "2i", 0.2553, 0.6948, 0.3632], ["O", "2i", 0.2701, 0.3357, 0.7408], ["O", "2i", 0.2688, 0.9724, 0.6996], ["O", "2i", 0.29, 0.6122, 0.6365], ["O", "2i", 0.3942, 0.1037, 0.3266], ["O", "2i", 0.4261, 0.3061, 0.0499]], "relaxed_in": "r²SCAN", "starting_structure": "a guess, made by putting other elements into another crystal's structure, and relaxing or resizing it with learned potentials"}, "values": {"electron_mass_mₑ": 0.48, "electron_masses_by_direction_mₑ": {"at 13° from [10−1]": 0.47, "at 19° from [101]": 0.49, "at 22° from the normal to the ac plane": 0.5}, "electron_density_of_states_mass_mₑ": 0.48, "effective_density_of_conduction_states_at_300_K_per_cm3": 8.3e+18, "conduction_bottom_at": "Γ", "distance_to_the_next_conduction_band_eV": 1.79, "hole_mass_mₑ": 13, "hole_masses_by_direction_mₑ": {"at 5° from [111]": 5.9, "at 18° from [1−10]": 25, "at 13° from [11−1]": "over 50"}, "hole_density_of_states_mass_mₑ": 12, "effective_density_of_valence_states_at_300_K_per_cm3": 1.1e+21, "valence_top_at": "zone-boundary point k = (0, 0.5, −0.5)", "distance_to_the_next_valence_band_eV": 0.0}, "ground_state": {"method": "r²SCAN", "program": "dft", "energy_above_hull_meV_per_atom": 0, "magnetic_order": "none"}, "notes_on_the_results": {"notes": ["Holes, whose edge lies at the zone-boundary point k = (0, 0.5, −0.5): 5.93 mₑ at 5° from [111], 25.1 at 18° from [1−10] and 67 at 13° from [11−1], with a harmonic mean of 13.4. Their density-of-states mass, with all bands and valleys, is 12.1 mₑ. At the edge's own wavevector, the next band lies 0.09 eV lower. Among the states within 0.1 eV of the edge, that vertical distance falls to zero."]}, "run_times": {"this_property": ["r²SCAN single point with band energies, 5 runs (26 atoms, 36 k-points): from 14 s (bands at 76 k-points) to 33 s (bands at 320 k-points) on 16 vCPUs (AMD EPYC), summing to 2.1 min.", "BoltzTraP2, band interpolation and Boltzmann transport (26 atoms, 6 bands, 610 irreducible k-points): 7 s on 4 vCPUs (AMD EPYC).", "Together these used 34 vCPU-minutes."]}}